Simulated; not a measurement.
{"series": "Adsorption of compounds of B on bare C54-TiSi₂(001)", "what_changes": "the ligands", "about": "These values are gathered from the members' own records, and the series may have further members that aren't given here. A pair of members is compared in the methods that have both. The methods disagree on it if two put it in opposite orders, each by more than any stated margin, and it's otherwise too close to tell if one is within that margin. Signs are counted likewise. A percentage is null where the mean size is within the margin. Agreement between methods doesn't show that they're right.", "quantities": [{"quantity": "adsorption energy, in eV", "methods_and_checks": ["Plane-wave PAW DFT, with one adsorbate in a periodic slab's cell. A learned potential proposed the poses, r²SCAN+rVV10 relaxed the best, and the other functionals took its lowest structure, which they relaxed again on metals and left as it was elsewhere, so another form may be lower in them. Each value is for the lowest structure found in which the adsorbate stays whole, counted from the clean slab and the free adsorbate, and is negative for binding. A member that reacted in every start, or in effect in its lowest structure, is missing. Reactions weren't searched for and no barrier was calculated, so a member with no remark on a lower product may be only metastable too. Members can also differ in their cell, as each one's coverage shows, and unlike surfaces in their slab's thickness and in how fully they're ended."], "members": [{"member": "BH3", "note": "0.6 per nm²; B bonded to the surface's Si at 2.01 Å, with 2 Si–Si and 3 Si–Ti bonds of the slab opened; counted from a metastable form of the clean slab; counted from the monomer, though its vapour can be largely dimers; its class is unchecked against measurements; its own record has a doubt", "r²SCAN+rVV10": -2.29, "rev-vdW-DF2": -2.1, "optB88-vdW": -2.18, "RPBE": -1.7}, {"member": "BF3", "note": "0.6 per nm²; F bonded to the surface's Ti at 2.19 Å; counted from a metastable form of the clean slab; its class is unchecked against measurements", "r²SCAN+rVV10": -1.17, "rev-vdW-DF2": -1.04, "optB88-vdW": -1.11}, {"member": "BCl3", "note": "0.6 per nm²; Cl bonded to the surface's Ti at 2.61 Å; counted from a metastable form of the clean slab; its class is unchecked against measurements", "r²SCAN+rVV10": -2.47, "rev-vdW-DF2": -2.38, "optB88-vdW": -2.39}, {"member": "BMe3", "note": "0.6 per nm²; C bonded to the surface's Ti at 2.45 Å, with 2 Si–Si and 2 Si–Ti bonds of the slab opened; counted from a metastable form of the clean slab; its class is unchecked against measurements", "r²SCAN+rVV10": -1.05, "rev-vdW-DF2": -0.98, "optB88-vdW": -1.13}], "agreement": {"margin": 0.05, "all methods": {"on_each_member's_sign": {"agree": 4, "disagree": 0}, "on_each_pair's_order": {"agree": 5, "disagree": 0, "too_close_to_tell": 1}}, "rev-vdW-DF2 against r²SCAN+rVV10": {"on_each_member's_sign": {"agree": 4, "disagree": 0}, "on_each_pair's_order": {"agree": 6, "disagree": 0}, "mean_difference": 0.12, "mean_absolute_difference_as_percent_of_the_mean_size": 6.9, "mean_absolute_difference_in_changes_between_members_as_percent_of_their_mean_size": 7.4}, "optB88-vdW against r²SCAN+rVV10": {"on_each_member's_sign": {"agree": 4, "disagree": 0}, "on_each_pair's_order": {"agree": 5, "disagree": 0, "too_close_to_tell": 1}, "mean_difference": 0.0425, "mean_absolute_difference_as_percent_of_the_mean_size": 4.7, "mean_absolute_difference_in_changes_between_members_as_percent_of_their_mean_size": 11.0}}}]}